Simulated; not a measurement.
{"material": "amorphous Si₁₇As₁₁Se₇₂", "family": "chalcogenide glasses", "design": {"Ge": 0, "As": 11, "Sb": 0, "Si": 17, "Ga": 0, "chalcogens": {"Se": 100}}, "nominal_atomic_percent": {"Si": 17, "As": 11, "Se": 72.0}, "method": "One small cell of this glass, which a learned potential quenched from the melt. r²SCAN-D3 in the DFT code relaxed the atoms without spin, in a cell whose volume the potential had set, and HSE06 was run on the result. A gap lies between a cell's highest filled and lowest empty levels at Γ. The gap without tail states leaves about four orbitals per hundred atoms out of each band. The formation energy is from the elements' crystals, with no correction. The quench is many orders of magnitude faster than any real melt's, and the glass has no hydrogen or pores, so a deposited film may be denser or lighter. This composition may crystallise or unmix when it is really melted. In tests r²SCAN-D3 lowered the potential's resting cells by 20 to 75 meV/atom, so the potential's structures are approximate.", "check_against_measurements": "None of these values has been checked against measurements.", "atoms_in_the_cell": {"As": 8, "Se": 57, "Si": 14}, "shows_crystalline_order": false, "formation_energy_ev_per_atom": -0.199, "r2scan_gap_ev": 0.025, "r2scan_gap_without_tail_states_ev": 1.88, "hse06_gap_ev": 0.082, "hse06_gap_without_tail_states_ev": 2.467, "relaxation": {"converged": true, "steps": 25, "energy_change_ev": -2.189, "largest_force_left_ev_per_angstrom": 0.043}, "structure_from_the_learned_potential": {"cubic_cell_side_angstrom": 13.647, "positions_angstrom": {"As": [[9.547, 5.534, 0.34], [4.332, 2.733, 1.269], [5.837, 5.617, 0.603], [3.568, 7.88, 12.785], [11.886, 0.115, 9.098], [3.831, 10.191, 2.585], [1.433, 5.122, 11.18], [12.253, 7.572, 12.452]], "Se": [[5.173, 8.915, 4.29], [9.51, 1.28, 0.152], [11.954, 1.291, 11.227], [2.964, 11.707, 8.185], [3.788, 12.225, 3.931], [10.607, 10.268, 11.547], [7.664, 6.951, 13.412], [6.607, 4.038, 6.516], [8.506, 0.032, 10.929], [13.485, 12.537, 6.0], [7.937, 5.451, 9.959], [0.159, 9.267, 7.202], [11.077, 7.332, 0.898], [1.039, 5.041, 13.582], [7.994, 13.283, 0.846], [11.074, 6.339, 7.495], [12.619, 9.963, 12.745], [13.526, 12.122, 9.788], [9.184, 2.374, 8.581], [12.329, 6.3, 3.94], [11.031, 3.286, 5.211], [10.367, 8.007, 10.978], [13.244, 1.836, 8.048], [1.887, 2.746, 10.949], [9.79, 0.223, 5.789], [1.562, 7.276, 0.427], [10.355, 10.224, 6.303], [6.431, 3.312, 0.179], [2.025, 6.105, 5.759], [7.645, 11.859, 4.383], [9.005, 6.26, 6.373], [10.932, 1.302, 2.038], [12.781, 4.87, 10.34], [7.299, 12.353, 12.44], [4.511, 6.36, 8.479], [3.142, 2.385, 6.635], [2.308, 8.497, 10.771], [2.818, 5.083, 3.799], [5.526, 2.544, 9.503], [5.838, 10.614, 1.286], [6.128, 8.808, 10.384], [0.875, 12.524, 1.528], [0.571, 4.504, 6.706], [12.693, 9.823, 3.531], [8.762, 8.782, 3.107], [6.201, 0.306, 6.56], [7.794, 8.061, 7.274], [8.96, 5.046, 2.638], [5.311, 2.43, 3.472], [11.203, 11.593, 2.934], [3.82, 9.635, 7.457], [1.757, 10.523, 0.7], [4.182, 0.401, 0.661], [12.128, 3.305, 1.632], [4.426, 5.702, 12.258], [1.638, 1.626, 3.377], [8.366, 12.389, 8.955]], "Si": [[6.847, 10.017, 3.256], [3.278, 2.877, 4.39], [11.085, 4.498, 3.283], [6.627, 7.05, 8.994], [12.553, 10.464, 5.723], [0.709, 11.412, 7.791], [2.762, 13.53, 2.378], [4.111, 8.418, 9.392], [9.544, 10.632, 4.194], [7.316, 3.673, 8.665], [8.375, 0.5, 7.429], [13.396, 2.683, 10.165], [5.33, 2.285, 7.244], [12.178, 5.144, 5.881]]}}, "structure_relaxed_by_dft": {"cubic_cell_side_angstrom": 13.647, "positions_angstrom": {"As": [[9.32, 5.385, 0.257], [4.183, 2.608, 1.126], [5.389, 5.529, 0.334], [3.522, 8.041, 12.528], [12.067, 13.293, 9.629], [4.128, 9.926, 2.271], [0.697, 5.138, 11.46], [11.855, 7.624, 12.033]], "Se": [[5.296, 8.644, 4.132], [8.923, 1.652, 1.198], [11.851, 0.712, 11.812], [3.319, 11.974, 8.052], [3.761, 11.919, 3.598], [11.201, 10.928, 11.865], [7.4, 6.831, 0.017], [6.354, 4.201, 6.522], [7.239, 13.369, 10.739], [13.433, 12.792, 6.487], [7.631, 5.399, 10.109], [0.409, 9.494, 7.482], [10.71, 7.356, 0.503], [1.009, 5.385, 0.205], [8.081, 13.178, 0.814], [11.248, 6.393, 7.549], [13.057, 9.565, 12.75], [0.619, 12.385, 10.116], [8.949, 2.491, 8.64], [12.375, 6.447, 3.759], [11.213, 3.482, 5.226], [10.381, 9.057, 10.691], [12.717, 1.766, 8.606], [1.414, 2.841, 11.428], [9.951, 0.121, 6.024], [1.464, 7.681, 0.26], [10.589, 10.128, 6.459], [6.097, 3.289, 13.47], [2.236, 5.945, 5.41], [7.797, 11.624, 4.275], [9.08, 6.096, 6.607], [11.097, 1.368, 2.161], [12.014, 4.469, 11.144], [8.467, 12.139, 12.354], [4.558, 6.633, 8.219], [2.989, 2.181, 6.427], [2.401, 8.806, 10.521], [2.005, 4.501, 3.596], [5.19, 2.57, 9.375], [6.233, 10.209, 1.155], [6.201, 8.951, 10.332], [1.123, 12.072, 0.976], [0.646, 5.112, 6.929], [13.16, 10.128, 3.82], [8.991, 8.458, 3.438], [6.271, 0.492, 6.383], [7.985, 8.01, 7.362], [9.027, 4.888, 2.63], [5.222, 2.375, 3.34], [11.351, 11.451, 3.08], [4.068, 9.892, 7.266], [2.797, 10.839, 13.6], [4.208, 0.336, 0.37], [12.196, 3.33, 1.497], [4.168, 5.84, 11.888], [1.609, 1.257, 3.052], [8.301, 12.458, 8.876]], "Si": [[7.084, 9.68, 3.243], [3.135, 2.575, 4.185], [11.208, 4.54, 3.212], [6.645, 7.134, 9.009], [12.761, 10.656, 6.012], [1.054, 11.636, 8.026], [2.789, 13.247, 2.021], [4.228, 8.671, 9.179], [9.726, 10.427, 4.353], [7.053, 3.722, 8.656], [8.358, 0.643, 7.391], [12.908, 2.421, 10.761], [5.161, 2.327, 7.101], [12.308, 5.422, 5.806]]}}, "run_times": ["a learned potential's quench at 0.5 K/ps in LAMMPS, 4 melts to a run, 4 runs (400 atoms): 5,952 to 6,077 s each on 4 vCPUs (AMD EPYC).", "a learned potential's quench of 6 small cells in LAMMPS (79 atoms): 188 s on 4 vCPUs (Intel Xeon).", "r²SCAN-D3 relaxation, 6 runs (77 to 81 atoms): 189 to 646 s each on 16 vCPUs (AMD EPYC, Intel Xeon).", "r²SCAN-D3 single point, 6 runs (77 to 81 atoms): 8 to 22 s each on 16 vCPUs (AMD EPYC, Intel Xeon).", "HSE06 single point (79 atoms): 301 s on 16 vCPUs (AMD EPYC).", "HSE06 single point, 5 runs (77 to 81 atoms): 27 to 68 s each on 16 vCPUs (AMD EPYC, Intel Xeon)."]}